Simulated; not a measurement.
{"series": "Guests in HfB₂, between the sites", "what_changes": "the guest", "about": "These values are gathered from the members' own records, and the series may have further members that aren't given here. A pair of members is compared in the methods that have both. The methods disagree on it if two put it in opposite orders, each by more than any stated margin, and it's otherwise too close to tell if one is within that margin. Signs are counted likewise. A percentage is null where the mean size is within the margin. Agreement between methods doesn't show that they're right.", "quantities": [{"quantity": "the solution energy from the guest's element, in eV", "methods_and_checks": ["Calculated in the DFT code at 0 K, at r²SCAN's structures, which began from a learned potential's search. The other methods are single points. These solution energies haven't been checked against measurements."], "members": [{"member": "Li", "note": "Its own record lists a doubt.", "r²SCAN": 6.67, "PBEsol": 6.62, "RPBE": 6.57, "optB86b-vdW": 6.53}, {"member": "Be", "note": "In its lowest form the guest has taken a host atom's site, and pushed that atom out. Its own record lists a doubt.", "r²SCAN": 6.44, "PBEsol": 6.5, "RPBE": 6.05, "optB86b-vdW": 6.22}, {"member": "Na", "note": "Its own record lists a doubt.", "r²SCAN": 12.58, "PBEsol": 12.56, "RPBE": 12.68, "optB86b-vdW": 12.37}, {"member": "Mg", "note": "In its lowest form the guest has taken a host atom's site, and pushed that atom out. Its own record lists a doubt.", "r²SCAN": 11.37, "PBEsol": 11.39, "RPBE": 10.89, "optB86b-vdW": 11.0}, {"member": "Al", "note": "In its lowest form the guest has taken a host atom's site, and pushed that atom out. Its own record lists a doubt.", "r²SCAN": 9.29, "PBEsol": 9.34, "RPBE": 8.85, "optB86b-vdW": 9.01}, {"member": "Si", "note": "In its lowest form the guest has taken a host atom's site, and pushed that atom out. Its own record lists a doubt.", "r²SCAN": 8.57, "PBEsol": 8.39, "RPBE": 8.13, "optB86b-vdW": 8.31}, {"member": "Ti", "note": "In its lowest form the guest has taken a host atom's site, and pushed that atom out. Its own record lists a doubt.", "r²SCAN": 12.42, "PBEsol": 12.38, "RPBE": 11.81, "optB86b-vdW": 12.01}, {"member": "V", "note": "In its lowest form the guest has taken a host atom's site, and pushed that atom out. Its own record lists a doubt.", "r²SCAN": 10.99, "PBEsol": 11.12, "RPBE": 10.47, "optB86b-vdW": 10.76}, {"member": "Cr", "note": "In its lowest form the guest has taken a host atom's site, and pushed that atom out. Its own record lists a doubt.", "r²SCAN": 10.16, "PBEsol": 10.21, "RPBE": 9.56, "optB86b-vdW": 9.87}, {"member": "Mn", "note": "In its lowest form the guest has taken a host atom's site, and pushed that atom out. Its own record lists a doubt.", "r²SCAN": 8.71, "PBEsol": 8.67, "RPBE": 8.12, "optB86b-vdW": 8.37}, {"member": "Fe", "note": "In its lowest form the guest has taken a host atom's site, and pushed that atom out. Its own record lists a doubt.", "r²SCAN": 8.08, "PBEsol": 7.61, "RPBE": 7.26, "optB86b-vdW": 7.39}, {"member": "Co", "note": "In its lowest form the guest has taken a host atom's site, and pushed that atom out. Its own record lists a doubt.", "r²SCAN": 6.73, "PBEsol": 6.64, "RPBE": 6.27, "optB86b-vdW": 6.43}, {"member": "Ni", "note": "In its lowest form the guest has taken a host atom's site, and pushed that atom out. Its own record lists a doubt.", "r²SCAN": 6.15, "PBEsol": 6.26, "RPBE": 5.9, "optB86b-vdW": 6.06}, {"member": "Cu", "note": "In its lowest form the guest has taken a host atom's site, and pushed that atom out. Its own record lists a doubt.", "r²SCAN": 7.31, "PBEsol": 7.4, "RPBE": 7.08, "optB86b-vdW": 7.22}, {"member": "Zn", "note": "In its lowest form the guest has taken a host atom's site, and pushed that atom out. Its own record lists a doubt.", "r²SCAN": 8.48, "PBEsol": 8.51, "RPBE": 8.27, "optB86b-vdW": 8.33}, {"member": "Ga", "note": "In its lowest form the guest has taken a host atom's site, and pushed that atom out. Its own record lists a doubt.", "r²SCAN": 9.16, "PBEsol": 9.1, "RPBE": 8.89, "optB86b-vdW": 8.95}, {"member": "Ge", "note": "In its lowest form the guest has taken a host atom's site, and pushed that atom out. Its own record lists a doubt.", "r²SCAN": 10.11, "PBEsol": 9.86, "RPBE": 9.7, "optB86b-vdW": 9.76}, {"member": "Nb", "note": "In its lowest form the guest has taken a host atom's site, and pushed that atom out. Its own record lists a doubt.", "r²SCAN": 14.5, "PBEsol": 14.44, "RPBE": 13.71, "optB86b-vdW": 14.09}, {"member": "Mo", "note": "In its lowest form the guest has taken a host atom's site, and pushed that atom out. Its own record lists a doubt.", "r²SCAN": 13.19, "PBEsol": 13.17, "RPBE": 12.44, "optB86b-vdW": 12.83}, {"member": "Ru", "note": "In its lowest form the guest has taken a host atom's site, and pushed that atom out. Its own record lists a doubt.", "r²SCAN": 9.58, "PBEsol": 9.8, "RPBE": 9.07, "optB86b-vdW": 9.48}, {"member": "Rh", "note": "In its lowest form the guest has taken a host atom's site, and pushed that atom out. Its own record lists a doubt.", "r²SCAN": 8.17, "PBEsol": 8.38, "RPBE": 7.78, "optB86b-vdW": 8.12}, {"member": "Pd", "note": "In its lowest form the guest has taken a host atom's site, and pushed that atom out. Its own record lists a doubt.", "r²SCAN": 8.48, "PBEsol": 8.51, "RPBE": 8.08, "optB86b-vdW": 8.31}, {"member": "Ag", "note": "In its lowest form the guest has taken a host atom's site, and pushed that atom out. Its own record lists a doubt.", "r²SCAN": 10.81, "PBEsol": 10.62, "RPBE": 10.36, "optB86b-vdW": 10.46}, {"member": "Cd", "note": "In its lowest form the guest has taken a host atom's site, and pushed that atom out. Its own record lists a doubt.", "r²SCAN": 12.28, "PBEsol": 12.07, "RPBE": 11.89, "optB86b-vdW": 11.89}, {"member": "Sn", "note": "In its lowest form the guest has taken a host atom's site, and pushed that atom out. Its own record lists a doubt.", "r²SCAN": 13.89, "PBEsol": 13.65, "RPBE": 13.37, "optB86b-vdW": 13.47}, {"member": "Sb", "note": "In its lowest form the guest has taken a host atom's site, and pushed that atom out. Its own record lists a doubt.", "r²SCAN": 14.91, "PBEsol": 14.53, "RPBE": 14.27, "optB86b-vdW": 14.41}, {"member": "Ta", "note": "In its lowest form the guest has taken a host atom's site, and pushed that atom out. Its own record lists a doubt.", "r²SCAN": 14.63, "PBEsol": 14.6, "RPBE": 13.91, "optB86b-vdW": 14.24}, {"member": "W", "note": "In its lowest form the guest has taken a host atom's site, and pushed that atom out. Its own record lists a doubt.", "r²SCAN": 13.77, "PBEsol": 13.76, "RPBE": 13.02, "optB86b-vdW": 13.39}, {"member": "Re", "note": "In its lowest form the guest has taken a host atom's site, and pushed that atom out. Its own record lists a doubt.", "r²SCAN": 12.01, "PBEsol": 12.18, "RPBE": 11.37, "optB86b-vdW": 11.79}, {"member": "Os", "note": "In its lowest form the guest has taken a host atom's site, and pushed that atom out. Its own record lists a doubt.", "r²SCAN": 10.26, "PBEsol": 10.54, "RPBE": 9.73, "optB86b-vdW": 10.17}, {"member": "Ir", "note": "In its lowest form the guest has taken a host atom's site, and pushed that atom out. Its own record lists a doubt.", "r²SCAN": 8.48, "PBEsol": 8.79, "RPBE": 8.06, "optB86b-vdW": 8.47}, {"member": "Pt", "note": "In its lowest form the guest has taken a host atom's site, and pushed that atom out. Its own record lists a doubt.", "r²SCAN": 8.11, "PBEsol": 8.32, "RPBE": 7.73, "optB86b-vdW": 8.07}], "agreement": {"margin": 0.05, "PBEsol against r²SCAN": {"on_each_member's_sign": {"agree": 32, "disagree": 0}, "on_each_pair's_order": {"agree": 482, "disagree": 7, "too_close_to_tell": 7}, "mean_difference": -0.0116, "mean_absolute_difference_as_percent_of_the_mean_size": 1.3, "mean_absolute_difference_in_changes_between_members_as_percent_of_their_mean_size": 6.7}, "RPBE against r²SCAN": {"on_each_member's_sign": {"agree": 32, "disagree": 0}, "on_each_pair's_order": {"agree": 480, "disagree": 5, "too_close_to_tell": 11}, "mean_difference": -0.469, "mean_absolute_difference_as_percent_of_the_mean_size": 4.7, "mean_absolute_difference_in_changes_between_members_as_percent_of_their_mean_size": 7.6}, "optB86b-vdW against r²SCAN": {"on_each_member's_sign": {"agree": 32, "disagree": 0}, "on_each_pair's_order": {"agree": 484, "disagree": 3, "too_close_to_tell": 9}, "mean_difference": -0.266, "mean_absolute_difference_as_percent_of_the_mean_size": 2.6, "mean_absolute_difference_in_changes_between_members_as_percent_of_their_mean_size": 5.7}}}, {"quantity": "the migration barrier as an interstitial, along the easiest direction, in eV", "methods_and_checks": ["Calculated in the DFT code at 0 K, at r²SCAN's structures, which began from a learned potential's search. The other methods are single points. Interstitials' barriers in compounds haven't been checked against measurements."], "members": [{"member": "Li", "note": "Its own record lists a doubt.", "r²SCAN": 0.83, "PBEsol": 0.73, "RPBE": 0.85, "optB86b-vdW": 0.79}, {"member": "Be", "note": "In its lowest form the guest has taken a host atom's site, and pushed that atom out. Its own record lists a doubt.", "r²SCAN": 1.54, "PBEsol": 1.2, "RPBE": 1.61, "optB86b-vdW": 1.43}, {"member": "Na", "note": "Its own record lists a doubt.", "r²SCAN": 0.78, "PBEsol": 0.74, "RPBE": 0.69, "optB86b-vdW": 0.73}, {"member": "Mg", "note": "In its lowest form the guest has taken a host atom's site, and pushed that atom out. Its own record lists a doubt.", "r²SCAN": 2.53, "PBEsol": 2.28, "RPBE": 2.72, "optB86b-vdW": 2.47}, {"member": "Al", "note": "In its lowest form the guest has taken a host atom's site, and pushed that atom out. Its own record lists a doubt.", "r²SCAN": 4.33, "PBEsol": 3.96, "RPBE": 4.31, "optB86b-vdW": 4.12}, {"member": "Ti", "note": "In its lowest form the guest has taken a host atom's site, and pushed that atom out. Its own record lists a doubt.", "r²SCAN": 0.83, "PBEsol": 0.62, "RPBE": 1.07, "optB86b-vdW": 0.82}, {"member": "V", "note": "In its lowest form the guest has taken a host atom's site, and pushed that atom out. Its own record lists a doubt.", "r²SCAN": 1.39, "PBEsol": 1.05, "RPBE": 1.6, "optB86b-vdW": 1.26}, {"member": "Cr", "note": "In its lowest form the guest has taken a host atom's site, and pushed that atom out. Its own record lists a doubt.", "r²SCAN": 1.76, "PBEsol": 1.25, "RPBE": 1.79, "optB86b-vdW": 1.43}, {"member": "Mn", "note": "In its lowest form the guest has taken a host atom's site, and pushed that atom out. Its own record lists a doubt.", "r²SCAN": 1.89, "PBEsol": 1.33, "RPBE": 1.85, "optB86b-vdW": 1.5}, {"member": "Fe", "note": "In its lowest form the guest has taken a host atom's site, and pushed that atom out. Its own record lists a doubt.", "r²SCAN": 1.55, "PBEsol": 1.32, "RPBE": 1.72, "optB86b-vdW": 1.46}, {"member": "Co", "note": "In its lowest form the guest has taken a host atom's site, and pushed that atom out. Its own record lists a doubt.", "r²SCAN": 1.79, "PBEsol": 1.54, "RPBE": 1.91, "optB86b-vdW": 1.68}, {"member": "Ni", "note": "In its lowest form the guest has taken a host atom's site, and pushed that atom out. Its own record lists a doubt.", "r²SCAN": 1.95, "PBEsol": 1.74, "RPBE": 2.12, "optB86b-vdW": 1.89}, {"member": "Cu", "note": "In its lowest form the guest has taken a host atom's site, and pushed that atom out. Its own record lists a doubt.", "r²SCAN": 2.66, "PBEsol": 2.44, "RPBE": 2.79, "optB86b-vdW": 2.59}, {"member": "Zn", "note": "In its lowest form the guest has taken a host atom's site, and pushed that atom out. Its own record lists a doubt.", "r²SCAN": 3.51, "PBEsol": 3.31, "RPBE": 3.5, "optB86b-vdW": 3.4}, {"member": "Ga", "note": "In its lowest form the guest has taken a host atom's site, and pushed that atom out. Its own record lists a doubt.", "r²SCAN": 4.64, "PBEsol": 4.34, "RPBE": 4.58, "optB86b-vdW": 4.44}, {"member": "Ge", "note": "In its lowest form the guest has taken a host atom's site, and pushed that atom out. Its own record lists a doubt.", "r²SCAN": 4.75, "PBEsol": 4.67, "RPBE": 4.54, "optB86b-vdW": 4.62}, {"member": "Nb", "note": "In its lowest form the guest has taken a host atom's site, and pushed that atom out. Its own record lists a doubt.", "r²SCAN": 1.75, "PBEsol": 1.5, "RPBE": 1.69, "optB86b-vdW": 1.65}, {"member": "Mo", "note": "In its lowest form the guest has taken a host atom's site, and pushed that atom out. Its own record lists a doubt.", "r²SCAN": 2.07, "PBEsol": 1.83, "RPBE": 2.18, "optB86b-vdW": 1.95}, {"member": "Ru", "note": "In its lowest form the guest has taken a host atom's site, and pushed that atom out. Its own record lists a doubt.", "r²SCAN": 2.57, "PBEsol": 2.38, "RPBE": 2.68, "optB86b-vdW": 2.49}, {"member": "Rh", "note": "In its lowest form the guest has taken a host atom's site, and pushed that atom out. Its own record lists a doubt.", "r²SCAN": 3.02, "PBEsol": 2.82, "RPBE": 3.08, "optB86b-vdW": 2.93}, {"member": "Pd", "note": "In its lowest form the guest has taken a host atom's site, and pushed that atom out. Its own record lists a doubt.", "r²SCAN": 3.36, "PBEsol": 3.23, "RPBE": 3.39, "optB86b-vdW": 3.29}, {"member": "Ag", "note": "In its lowest form the guest has taken a host atom's site, and pushed that atom out. Its own record lists a doubt.", "r²SCAN": 3.99, "PBEsol": 3.83, "RPBE": 3.99, "optB86b-vdW": 3.9}, {"member": "Cd", "note": "In its lowest form the guest has taken a host atom's site, and pushed that atom out. Its own record lists a doubt.", "r²SCAN": 4.44, "PBEsol": 4.65, "RPBE": 4.18, "optB86b-vdW": 4.47}, {"member": "Sn", "note": "In its lowest form the guest has taken a host atom's site, and pushed that atom out. Its own record lists a doubt.", "r²SCAN": 3.29, "PBEsol": 3.43, "RPBE": 3.05, "optB86b-vdW": 3.31}, {"member": "Sb", "note": "In its lowest form the guest has taken a host atom's site, and pushed that atom out. Its own record lists a doubt.", "r²SCAN": 2.89, "PBEsol": 2.99, "RPBE": 2.64, "optB86b-vdW": 2.86}, {"member": "Ta", "note": "In its lowest form the guest has taken a host atom's site, and pushed that atom out. Its own record lists a doubt.", "r²SCAN": 1.81, "PBEsol": 1.65, "RPBE": 1.68, "optB86b-vdW": 1.73}, {"member": "W", "note": "In its lowest form the guest has taken a host atom's site, and pushed that atom out. Its own record lists a doubt.", "r²SCAN": 2.42, "PBEsol": 2.21, "RPBE": 2.36, "optB86b-vdW": 2.32}, {"member": "Re", "note": "In its lowest form the guest has taken a host atom's site, and pushed that atom out. Its own record lists a doubt.", "r²SCAN": 3.0, "PBEsol": 2.8, "RPBE": 2.92, "optB86b-vdW": 2.91}, {"member": "Os", "note": "In its lowest form the guest has taken a host atom's site, and pushed that atom out. Its own record lists a doubt.", "r²SCAN": 3.62, "PBEsol": 3.34, "RPBE": 3.49, "optB86b-vdW": 3.46}, {"member": "Ir", "note": "In its lowest form the guest has taken a host atom's site, and pushed that atom out. Its own record lists a doubt.", "r²SCAN": 4.17, "PBEsol": 3.88, "RPBE": 4.14, "optB86b-vdW": 3.99}, {"member": "Pt", "note": "In its lowest form the guest has taken a host atom's site, and pushed that atom out. Its own record lists a doubt.", "r²SCAN": 4.69, "PBEsol": 4.46, "RPBE": 4.59, "optB86b-vdW": 4.51}], "agreement": {"margin": 0.05, "all methods": {"on_each_member's_sign": {"agree": 31, "disagree": 0}, "on_each_pair's_order": {"agree": 425, "disagree": 19, "too_close_to_tell": 21}}, "PBEsol against r²SCAN": {"on_each_member's_sign": {"agree": 31, "disagree": 0}, "on_each_pair's_order": {"agree": 437, "disagree": 11, "too_close_to_tell": 17}, "mean_difference": -0.203, "mean_absolute_difference_as_percent_of_the_mean_size": 8.6, "mean_absolute_difference_in_changes_between_members_as_percent_of_their_mean_size": 11.9}, "RPBE against r²SCAN": {"on_each_member's_sign": {"agree": 31, "disagree": 0}, "on_each_pair's_order": {"agree": 439, "disagree": 4, "too_close_to_tell": 22}, "mean_difference": -0.00355, "mean_absolute_difference_as_percent_of_the_mean_size": 4.1, "mean_absolute_difference_in_changes_between_members_as_percent_of_their_mean_size": 11.3}, "optB86b-vdW against r²SCAN": {"on_each_member's_sign": {"agree": 31, "disagree": 0}, "on_each_pair's_order": {"agree": 443, "disagree": 3, "too_close_to_tell": 19}, "mean_difference": -0.11, "mean_absolute_difference_as_percent_of_the_mean_size": 4.2, "mean_absolute_difference_in_changes_between_members_as_percent_of_their_mean_size": 6.5}}}]}